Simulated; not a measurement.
{"material": "Fm-3m Na₂O(110) on Pbca ZnAs(010)", "family": "junctions of semiconductors and insulators", "design": {"substrate": "ZnAs", "film": "Na2O", "fit": 1}, "method": "One abrupt interface between two stoichiometric slabs in vacuum, at 0 K, with the film strained to the substrate. Indices are on the axes of each space group's standard setting. Each crystal was relaxed beforehand in r²SCAN+rVV10 in VASP. The learned potential PET-MAD ranked its faces and endings, and with D3 chose the arrangement, and but for magnetic metals and some other magnets set the film's thinning and inner displacements and each slab's far face, which DFT holds as they are. r²SCAN+rVV10 in our DFT code (PAW, 480 eV, dipole correction) relaxed up to 6 Å on each side of the interface, and the same atoms of each slab alone, for up to three pairs of endings. The values are those of the pair with the highest work of separation less the cost of its two cuts, which is the potential's less what the bare slabs gain in DFT. Band edges are those of the unstrained bulk crystals in HSE06, plus any spin–orbit shift, lined up by the atoms' potentials in each slab's middle, and followed to the interface along any field there. The spin–orbit shifts of ZnAs are from r²SCAN in VASP.", "check_against_measurements": {"summary": "The valence offsets were compared with published measurements on 103 pairs, whatever face was measured, and the conduction offsets on 40, many of them derived from measured gaps. They were 0.91 and 0.93 eV off (root mean square). Half of the valence offsets were within 0.38 eV, but 19 missed by over 1 eV, and the worst by 3.9 eV. Sorted afterwards, those with a face that is said to be made neutral by a partly filled plane, or with a warning of a field, did no better than predicting no change, and those with a gap of over 6 eV were about 1.2 eV off. The work and the dipole are unchecked. About a fifth of the library was added after this comparison: most of its magnets, ordered alloys and semimetals, every crystal of over 24 atoms, and those with Pr, Nd or a noble gas.", "properties": {"valence offset": {"bar": "missed, with a mean error in a change of 0.92 eV, against a bar of 0.35 and 1.76 for predicting no change", "least_change_taken_as_resolved": "0.95 eV"}, "conduction offset": {"bar": "missed, with a mean error in a change of 0.70 eV, against a bar of 0.35 and 1.42 for predicting no change", "least_change_taken_as_resolved": "0.95 eV"}}}, "known_limit": "Our DFT code often warns that a k-mesh, which is shifted off Γ, lacks the crystal's symmetry. For 107 bulk crystals with that warning, the HSE06 gaps were within 0.1 eV of VASP's. Its effect on the slabs is untested.", "warnings": ["Nothing tests how far the two crystals would react in time, or whether this interface could be grown. Other faces, endings or oxygen contents can give very different values."], "caution": "Some of these results are doubtful; see the notes after them.", "substrate": {"formula": "ZnAs", "space_group": "Pbca", "lattice_lengths_A": [5.661, 7.215, 7.531], "face": "(010)", "cells_in_the_ending": 1, "outer_planes_before_relaxing": "Zn₂, As₂ at 0.3 Å, As₂ at 1.4 Å, Zn₂ at 1.7 Å", "on_the_relaxed_bare_face": "each element's outermost atom lies at a depth of 0.0 Å for As and 0.7 Å for Zn", "hse06_gap_eV": 0.91, "r2scan_rvv10_gap_without_spin_orbit_coupling_eV": 0.78, "spin_orbit_coupling_included": true, "bare_ionisation_energy_eV": 4.87, "bare_electron_affinity_eV": 3.96}, "film": {"formula": "Na2O", "space_group": "Fm-3m", "lattice_lengths_A": [5.461, 5.461, 5.461], "face": "(110)", "cells_in_the_ending": 1, "outer_planes_before_relaxing": "Na₂O, Na₂O at 1.9 Å", "on_the_relaxed_bare_face": "each element's outermost atom lies at a depth of 0.0 Å for Na and 0.2 Å for O", "note": "The lattice lengths are the unstrained crystal's, and the bare levels the strained film's.", "hse06_gap_eV": 3.59, "r2scan_rvv10_gap_without_spin_orbit_coupling_eV": 2.64, "spin_orbit_coupling_included": false, "bare_ionisation_energy_eV": 4.75, "bare_electron_affinity_eV": 1.15}, "fit": "2 cells of Na₂O(110) on 1 of ZnAs(010), with [001] along [100], in 42.6 Å² and 116 atoms; the film is strained by +3.7% and −2.5% in the plane and +0.5% along its normal", "values": {"valence_offset_eV": -1.8, "conduction_offset_eV": 0.89, "work_of_separation_J_per_m2": 0.97, "shortest_distance_across_A": 1.86, "interface_dipole_eV": -1.92, "alignment": "straddling (type I), with the lower conduction edge in ZnAs and the higher valence edge in ZnAs"}, "standard_errors": {}, "definitions": {"valence_offset_eV": "The film's valence edge less the substrate's.", "conduction_offset_eV": "The film's conduction edge less the substrate's.", "work_of_separation_J_per_m2": "The energy to part the interface into two relaxed slabs, with the film still strained.", "shortest_distance_across_A": "The shortest distance between an atom of the substrate and one of the film.", "interface_dipole_eV": "How far joining raises the film's levels against the substrate's, from where a common vacuum level puts them."}, "search": ["the learned potential PET-MAD, with D3's dispersion, relaxed 32 placings, and has a work of separation of 1.12 J/m² for this one", "ZnAs ends, before relaxing and in one cell of its face, in Zn₂, As₂ at 0.3 Å, As₂ at 1.4 Å, Zn₂ at 1.7 Å", "Na₂O ends, before relaxing and in one cell of its face, in Na₂O, Na₂O at 1.9 Å"], "other_endings": [], "bonding": "shortest distance across 1.86 Å (O–Zn, the film's atom first); contacts within 1.17 times their covalent radii and 0.7 Å of both atoms' shortest: O–Zn 2.3 per nm² at 1.86 Å, Na–As 7.0 per nm² at 2.82–3.20 Å, Na–Zn 2.3 per nm² at 3.24 Å", "structure": {"cell_A": [[5.661, 0.0, 0.0], [0.0, 7.531, 0.0], [0.0, 0.0, 57.6]], "symbols": "Zn Zn As As As As Zn Zn Zn Zn As As As As Zn Zn Zn Zn As As As As Zn Zn Zn Zn As As As As Zn Zn Zn Zn As As As As Zn Zn Zn Zn As As As As Zn Zn Zn Zn As As As As Zn Zn Na Na O Na Na O Na Na O Na Na O Na Na O Na Na O Na Na O Na Na O Na Na O Na Na O Na Na O Na Na O Na Na O Na Na O Na Na O Na Na O Na Na O Na Na O Na Na O Na Na O", "substrate_atoms": 56, "positions_from_the_learned_potential_A": [[0.41, 6.59, 7.96], [3.24, 4.71, 7.97], [2.03, 0.74, 7.28], [4.86, 3.02, 7.28], [3.62, 6.97, 8.62], [0.79, 4.32, 8.62], [5.6, 1.32, 8.91], [2.77, 2.43, 8.91], [2.65, 6.54, 10.85], [5.48, 4.75, 10.85], [0.79, 0.77, 11.15], [3.62, 3.0, 11.16], [4.88, 6.77, 12.2], [2.05, 4.53, 12.2], [3.05, 1.0, 12.5], [0.22, 2.76, 12.5], [0.22, 6.53, 14.44], [3.05, 4.77, 14.44], [2.05, 0.76, 14.74], [4.88, 3.0, 14.74], [3.61, 6.77, 15.81], [0.78, 4.53, 15.81], [5.44, 1.0, 16.11], [2.61, 2.76, 16.11], [2.61, 6.53, 18.04], [5.44, 4.77, 18.04], [0.78, 0.76, 18.34], [3.61, 3.0, 18.34], [4.88, 6.77, 19.41], [2.05, 4.53, 19.41], [3.05, 1.0, 19.71], [0.22, 2.76, 19.71], [0.22, 6.53, 21.65], [3.05, 4.77, 21.65], [2.05, 0.76, 21.95], [4.88, 3.0, 21.95], [3.61, 6.77, 23.02], [0.78, 4.53, 23.02], [5.44, 1.0, 23.32], [2.61, 2.76, 23.32], [2.61, 6.53, 25.26], [5.44, 4.77, 25.26], [0.78, 0.76, 25.56], [3.61, 3.0, 25.56], [4.87, 6.78, 26.6], [2.04, 4.53, 26.6], [3.01, 1.01, 26.96], [0.21, 2.78, 26.88], [0.17, 6.29, 28.8], [2.79, 4.62, 28.95], [2.02, 0.59, 29.23], [4.8, 3.17, 29.04], [3.68, 6.61, 30.32], [0.71, 4.45, 30.36], [5.03, 0.93, 29.66], [2.01, 2.31, 30.93], [0.67, 2.12, 50.32], [3.74, 2.13, 50.32], [5.03, 4.01, 50.14], [3.61, 4.01, 48.33], [0.78, 4.01, 48.33], [2.2, 2.12, 48.42], [0.79, 2.12, 46.41], [3.62, 2.12, 46.41], [5.03, 4.01, 46.39], [3.62, 4.01, 44.48], [0.78, 4.01, 44.48], [2.2, 2.12, 44.48], [0.79, 2.12, 42.54], [3.61, 2.12, 42.54], [5.03, 4.01, 42.54], [3.62, 4.01, 40.6], [0.78, 4.01, 40.6], [2.2, 2.12, 40.6], [0.79, 2.12, 38.66], [3.61, 2.12, 38.66], [5.03, 4.01, 38.66], [3.62, 3.99, 36.76], [0.79, 3.97, 36.7], [2.2, 2.12, 36.66], [0.77, 1.98, 34.68], [3.64, 2.24, 34.7], [5.06, 4.0, 34.78], [3.66, 4.37, 32.54], [0.96, 4.09, 33.14], [2.26, 2.21, 32.76], [0.67, 5.89, 50.32], [3.74, 5.89, 50.32], [5.03, 0.24, 50.14], [3.61, 0.24, 48.33], [0.78, 0.24, 48.33], [2.2, 5.89, 48.42], [0.79, 5.89, 46.41], [3.62, 5.89, 46.41], [5.03, 0.24, 46.39], [3.62, 0.24, 44.48], [0.78, 0.24, 44.48], [2.2, 5.89, 44.48], [0.79, 5.89, 42.54], [3.61, 5.89, 42.54], [5.03, 0.24, 42.54], [3.62, 0.24, 40.6], [0.78, 0.24, 40.6], [2.2, 5.89, 40.6], [0.79, 5.89, 38.66], [3.61, 5.89, 38.66], [5.03, 0.24, 38.66], [3.61, 0.27, 36.69], [0.79, 0.27, 36.78], [2.2, 5.9, 36.81], [0.74, 5.98, 34.95], [3.62, 5.84, 34.92], [4.97, 0.25, 34.71], [3.4, 0.2, 32.98], [0.66, 7.29, 32.47], [2.17, 5.9, 33.26]], "relaxed_positions_A": [[0.41, 6.59, 7.96], [3.24, 4.71, 7.97], [2.03, 0.74, 7.28], [4.86, 3.02, 7.28], [3.62, 6.97, 8.62], [0.79, 4.32, 8.62], [5.6, 1.32, 8.91], [2.77, 2.43, 8.91], [2.65, 6.54, 10.85], [5.48, 4.75, 10.85], [0.79, 0.77, 11.15], [3.62, 3.0, 11.16], [4.88, 6.77, 12.2], [2.05, 4.53, 12.2], [3.05, 1.0, 12.5], [0.22, 2.76, 12.5], [0.22, 6.53, 14.44], [3.05, 4.77, 14.44], [2.05, 0.76, 14.74], [4.88, 3.0, 14.74], [3.61, 6.77, 15.81], [0.78, 4.53, 15.81], [5.44, 1.0, 16.11], [2.61, 2.76, 16.11], [2.61, 6.53, 18.04], [5.44, 4.77, 18.04], [0.78, 0.76, 18.34], [3.61, 3.0, 18.34], [4.88, 6.77, 19.41], [2.05, 4.53, 19.41], [3.05, 1.0, 19.71], [0.22, 2.76, 19.71], [0.22, 6.53, 21.65], [3.05, 4.77, 21.65], [2.05, 0.76, 21.95], [4.88, 3.0, 21.95], [3.61, 6.77, 23.02], [0.78, 4.53, 23.02], [5.44, 1.0, 23.32], [2.61, 2.76, 23.32], [2.61, 6.53, 25.26], [5.44, 4.77, 25.26], [0.78, 0.76, 25.56], [3.61, 3.0, 25.56], [4.87, 6.77, 26.6], [2.04, 4.53, 26.61], [3.01, 1.02, 26.95], [0.2, 2.78, 26.91], [0.2, 6.28, 28.79], [2.8, 4.62, 28.97], [2.04, 0.59, 29.21], [4.79, 3.14, 29.1], [3.7, 6.63, 30.31], [0.71, 4.47, 30.37], [5.14, 0.93, 29.73], [2.04, 2.34, 30.91], [0.67, 2.13, 50.39], [3.73, 2.14, 50.38], [5.03, 4.02, 50.2], [3.61, 4.02, 48.4], [0.78, 4.02, 48.4], [2.2, 2.13, 48.49], [0.78, 2.13, 46.47], [3.61, 2.13, 46.47], [5.03, 4.02, 46.45], [3.62, 4.02, 44.55], [0.78, 4.02, 44.55], [2.2, 2.13, 44.55], [0.78, 2.13, 42.61], [3.61, 2.13, 42.61], [5.03, 4.02, 42.61], [3.62, 4.02, 40.67], [0.78, 4.02, 40.67], [2.2, 2.13, 40.67], [0.78, 2.13, 38.73], [3.61, 2.13, 38.73], [5.03, 4.02, 38.72], [3.62, 3.99, 36.8], [0.79, 3.98, 36.75], [2.2, 2.13, 36.71], [0.78, 1.99, 34.71], [3.64, 2.24, 34.73], [5.06, 4.01, 34.82], [3.65, 4.36, 32.57], [0.94, 4.09, 33.15], [2.27, 2.21, 32.76], [0.67, 5.9, 50.39], [3.73, 5.9, 50.38], [5.03, 0.25, 50.2], [3.61, 0.25, 48.4], [0.78, 0.25, 48.4], [2.2, 5.9, 48.49], [0.78, 5.9, 46.47], [3.61, 5.9, 46.47], [5.03, 0.25, 46.45], [3.62, 0.25, 44.55], [0.78, 0.25, 44.55], [2.2, 5.9, 44.55], [0.78, 5.9, 42.61], [3.61, 5.9, 42.61], [5.03, 0.25, 42.61], [3.62, 0.25, 40.67], [0.78, 0.25, 40.67], [2.2, 5.9, 40.67], [0.78, 5.9, 38.73], [3.61, 5.9, 38.73], [5.03, 0.25, 38.72], [3.61, 0.28, 36.74], [0.78, 0.28, 36.82], [2.2, 5.9, 36.86], [0.76, 5.99, 34.99], [3.63, 5.84, 34.95], [4.98, 0.26, 34.76], [3.42, 0.2, 32.99], [0.7, 7.31, 32.5], [2.18, 5.9, 33.29]], "largest_force_eV_per_A": 0.024}, "notes_on_the_results": {"warnings": ["The comparison with measurements had no search of the whole zone, and took every spin–orbit shift from r²SCAN, so it doesn't test how the edges of ZnAs are found here."]}, "run_times": ["structure search with the learned potential PET-MAD and D3 (116 atoms): 252 s on 16 vCPUs (AMD EPYC).", "r²SCAN+rVV10 potentials and edges of a bulk crystal in our DFT code, 2 runs (3 to 16 atoms): 7 to 9 s each on 16 vCPUs (AMD EPYC).", "HSE06 band edges of a bulk crystal in our DFT code, 2 runs (3 to 16 atoms): 6 to 13 s each on 16 vCPUs (AMD EPYC, Intel Xeon).", "r²SCAN+rVV10 relaxation of a slab in our DFT code, 3 runs (56 to 116 atoms): 31 to 526 s each on 16 vCPUs (Intel Xeon).", "r²SCAN+rVV10 single point of a slab in our DFT code, 3 runs (56 to 116 atoms): 47 to 213 s each on 16 vCPUs (Intel Xeon).", "HSE06 band edges of ZnAs, at listed points and over the zone, in our DFT code (16 atoms): 15 s on 16 vCPUs (AMD EPYC).", "HSE06 band edges of Na₂O, at listed points and over the zone, in our DFT code (3 atoms): 12 s on 16 vCPUs (Intel Xeon)."]}